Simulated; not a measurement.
{"formula": "Y2GeO4(CO3)", "space_group": "P-1", "property": "infrared spectrum", "method": {"name": "r²SCAN, from the harmonic vibrations at Γ and the Born charges", "program": "dft", "known_error": "In our tests of r²SCAN on 200 measured infrared and Raman lines of 41 crystals, half of the frequencies were within 1.6% and nine in ten within 7%, soft ones worst, but no intensity was compared with a measurement."}, "notes": ["By symmetry, the optical modes are 33Ag, seen in Raman spectra alone; and 30Au, seen in infrared spectra alone.", "Only a few kinds of bond are examined in naming a mode's motion, so it may also stretch others.", "The lines are at their harmonic, transverse frequencies. Stability away from Γ wasn't calculated. Intensities are areas, averaged over directions and for a mole of the formula as it's written. A relative one has the largest as 100, and is null where symmetry forbids the line. Only the main shares of the kinetic energy are given.", "The remaining notes are on the crystal's structure and ground state.", "The gap in r²SCAN is typically 20 to 30% too narrow, by our tests."], "caution": "Some of these results are doubtful; see the notes after them.", "structure": {"cell": {"a": 6.566, "b": 6.703, "c": 6.729, "alpha": 96.78, "beta": 116, "gamma": 92.9}, "sites": [["Y", "2i", 0.2474, 0.3273, 0.3186], ["Y", "2i", 0.2508, 0.0862, 0.8001], ["Ge", "2i", 0.2368, 0.8376, 0.2547], ["C", "2i", 0.3041, 0.5878, 0.7693], ["O", "2i", 0.039, 0.2477, 0.9514], ["O", "2i", 0.1578, 0.712, 0.7543], ["O", "2i", 0.163, 0.0242, 0.4166], ["O", "2i", 0.234, 0.402, 0.669], ["O", "2i", 0.3744, 0.6569, 0.4118], ["O", "2i", 0.3974, 0.9769, 0.1586], ["O", "2i", 0.4821, 0.354, 0.1228]], "relaxed_in": "r²SCAN", "starting_structure": "a guess, made by putting other elements into another crystal's structure, and relaxing or resizing it with learned potentials"}, "values": {"infrared_active_lines": 30, "strongest_line_cm-1": 1427, "its_intensity_km_per_mol": 1725, "total_intensity_km_per_mol": 9000, "highest_polar_longitudinal_frequency_cm-1": 1520, "lines": [{"frequency_cm-1": 79, "symmetry": "Ag", "relative_intensity": null, "raman_active": true, "kinetic_energy": "Y 63%, O 20%, Ge 15%"}, {"frequency_cm-1": 86, "symmetry": "Au", "relative_intensity": 3, "raman_active": false, "kinetic_energy": "Y 61%, O 31%"}, {"frequency_cm-1": 114, "symmetry": "Ag", "relative_intensity": null, "raman_active": true, "kinetic_energy": "Y 78%, O 18%"}, {"frequency_cm-1": 124, "symmetry": "Ag", "relative_intensity": null, "raman_active": true, "kinetic_energy": "Y 67%, O 24%"}, {"frequency_cm-1": 139, "symmetry": "Au", "relative_intensity": 0, "raman_active": false, "kinetic_energy": "Y 68%, O 22%"}, {"frequency_cm-1": 147, "symmetry": "Ag", "relative_intensity": null, "raman_active": true, "kinetic_energy": "Ge 46%, Y 34%, O 20%", "motion": "shifts GeO₄ groups"}, {"frequency_cm-1": 151, "symmetry": "Ag", "relative_intensity": null, "raman_active": true, "kinetic_energy": "Y 46%, O 27%, Ge 27%"}, {"frequency_cm-1": 153, "symmetry": "Au", "relative_intensity": 3, "raman_active": false, "kinetic_energy": "Y 47%, O 36%"}, {"frequency_cm-1": 161, "symmetry": "Ag", "relative_intensity": null, "raman_active": true, "kinetic_energy": "Ge 35%, O 33%, Y 31%"}, {"frequency_cm-1": 171, "symmetry": "Au", "relative_intensity": 7, "raman_active": false, "kinetic_energy": "O 53%, Y 35%"}, {"frequency_cm-1": 179, "symmetry": "Ag", "relative_intensity": null, "raman_active": true, "kinetic_energy": "O 63%, Y 30%"}, {"frequency_cm-1": 190, "symmetry": "Ag", "relative_intensity": null, "raman_active": true, "kinetic_energy": "O 48%, Y 45%"}, {"frequency_cm-1": 190, "symmetry": "Au", "relative_intensity": 10, "raman_active": false, "kinetic_energy": "O 51%, Y 37%"}, {"frequency_cm-1": 193, "symmetry": "Ag", "relative_intensity": null, "raman_active": true, "kinetic_energy": "O 62%, Y 25%"}, {"frequency_cm-1": 198, "symmetry": "Au", "relative_intensity": 6, "raman_active": false, "kinetic_energy": "O 59%, Y 17%, Ge 16%"}, {"frequency_cm-1": 211, "symmetry": "Au", "relative_intensity": 22, "raman_active": false, "kinetic_energy": "O 73%, Y 19%"}, {"frequency_cm-1": 212, "symmetry": "Ag", "relative_intensity": null, "raman_active": true, "kinetic_energy": "O 69%, Y 16%", "motion": "stretches Y–O"}, {"frequency_cm-1": 222, "symmetry": "Au", "relative_intensity": 24, "raman_active": false, "kinetic_energy": "O 49%, Y 39%", "motion": "stretches Y–O"}, {"frequency_cm-1": 230, "symmetry": "Ag", "relative_intensity": null, "raman_active": true, "kinetic_energy": "Y 47%, O 43%"}, {"frequency_cm-1": 238, "symmetry": "Au", "relative_intensity": 12, "raman_active": false, "kinetic_energy": "O 59%, Y 21%, Ge 17%", "motion": "stretches Y–O"}, {"frequency_cm-1": 246, "symmetry": "Au", "relative_intensity": 1, "raman_active": false, "kinetic_energy": "O 88%", "motion": "turns CO₃ groups"}, {"frequency_cm-1": 247, "symmetry": "Ag", "relative_intensity": null, "raman_active": true, "kinetic_energy": "O 89%"}, {"frequency_cm-1": 258, "symmetry": "Ag", "relative_intensity": null, "raman_active": true, "kinetic_energy": "O 76%"}, {"frequency_cm-1": 265, "symmetry": "Au", "relative_intensity": 21, "raman_active": false, "kinetic_energy": "O 49%, Y 39%", "motion": "stretches Y–O"}, {"frequency_cm-1": 273, "symmetry": "Ag", "relative_intensity": null, "raman_active": true, "kinetic_energy": "O 44%, Y 40%", "motion": "stretches Y–O"}, {"frequency_cm-1": 284, "symmetry": "Au", "relative_intensity": 0, "raman_active": false, "kinetic_energy": "O 56%, Ge 26%, Y 15%"}, {"frequency_cm-1": 297, "symmetry": "Ag", "relative_intensity": null, "raman_active": true, "kinetic_energy": "O 75%", "motion": "stretches Y–O"}, {"frequency_cm-1": 301, "symmetry": "Au", "relative_intensity": 5, "raman_active": false, "kinetic_energy": "O 68%, Y 16%"}, {"frequency_cm-1": 302, "symmetry": "Ag", "relative_intensity": null, "raman_active": true, "kinetic_energy": "O 69%, Y 20%", "motion": "stretches Y–O"}, {"frequency_cm-1": 315, "symmetry": "Au", "relative_intensity": 6, "raman_active": false, "kinetic_energy": "O 76%, Y 18%"}, {"frequency_cm-1": 327, "symmetry": "Ag", "relative_intensity": null, "raman_active": true, "kinetic_energy": "O 87%", "motion": "turns CO₃ groups"}, {"frequency_cm-1": 330, "symmetry": "Ag", "relative_intensity": null, "raman_active": true, "kinetic_energy": "O 73%", "motion": "stretches Y–O"}, {"frequency_cm-1": 337, "symmetry": "Au", "relative_intensity": 4, "raman_active": false, "kinetic_energy": "O 93%", "motion": "turns CO₃ groups"}, {"frequency_cm-1": 356, "symmetry": "Au", "relative_intensity": 17, "raman_active": false, "kinetic_energy": "O 81%", "motion": "bends GeO₄ groups"}, {"frequency_cm-1": 357, "symmetry": "Ag", "relative_intensity": null, "raman_active": true, "kinetic_energy": "O 93%", "motion": "bends GeO₄ groups"}, {"frequency_cm-1": 385, "symmetry": "Au", "relative_intensity": 21, "raman_active": false, "kinetic_energy": "O 84%", "motion": "bends GeO₄ groups"}, {"frequency_cm-1": 387, "symmetry": "Ag", "relative_intensity": null, "raman_active": true, "kinetic_energy": "O 97%", "motion": "bends GeO₄ groups"}, {"frequency_cm-1": 411, "symmetry": "Au", "relative_intensity": 16, "raman_active": false, "kinetic_energy": "O 87%", "motion": "bends GeO₄ groups"}, {"frequency_cm-1": 429, "symmetry": "Ag", "relative_intensity": null, "raman_active": true, "kinetic_energy": "O 83%", "motion": "bends GeO₄ groups"}, {"frequency_cm-1": 459, "symmetry": "Au", "relative_intensity": 17, "raman_active": false, "kinetic_energy": "O 91%", "motion": "bends GeO₄ groups"}, {"frequency_cm-1": 463, "symmetry": "Ag", "relative_intensity": null, "raman_active": true, "kinetic_energy": "O 85%", "motion": "bends GeO₄ groups"}, {"frequency_cm-1": 475, "symmetry": "Ag", "relative_intensity": null, "raman_active": true, "kinetic_energy": "O 87%", "motion": "bends GeO₄ groups"}, {"frequency_cm-1": 484, "symmetry": "Au", "relative_intensity": 12, "raman_active": false, "kinetic_energy": "O 92%", "motion": "bends GeO₄ groups"}, {"frequency_cm-1": 682, "symmetry": "Au", "relative_intensity": 28, "raman_active": false, "kinetic_energy": "O 88%", "motion": "stretches Ge–O antisymmetrically"}, {"frequency_cm-1": 683, "symmetry": "Au", "relative_intensity": 2, "raman_active": false, "kinetic_energy": "O 90%", "motion": "bends CO₃ groups"}, {"frequency_cm-1": 685, "symmetry": "Ag", "relative_intensity": null, "raman_active": true, "kinetic_energy": "O 91%", "motion": "bends CO₃ groups"}, {"frequency_cm-1": 701, "symmetry": "Ag", "relative_intensity": null, "raman_active": true, "kinetic_energy": "O 89%", "motion": "stretches Ge–O antisymmetrically"}, {"frequency_cm-1": 713, "symmetry": "Ag", "relative_intensity": null, "raman_active": true, "kinetic_energy": "O 92%", "motion": "bends CO₃ groups"}, {"frequency_cm-1": 721, "symmetry": "Au", "relative_intensity": 4, "raman_active": false, "kinetic_energy": "O 91%", "motion": "bends CO₃ groups"}, {"frequency_cm-1": 755, "symmetry": "Au", "relative_intensity": 33, "raman_active": false, "kinetic_energy": "O 84%, Ge 15%", "motion": "stretches Ge–O antisymmetrically"}, {"frequency_cm-1": 777, "symmetry": "Ag", "relative_intensity": null, "raman_active": true, "kinetic_energy": "O 86%", "motion": "stretches Ge–O antisymmetrically"}, {"frequency_cm-1": 779, "symmetry": "Au", "relative_intensity": 40, "raman_active": false, "kinetic_energy": "O 84%, Ge 15%", "motion": "stretches Ge–O antisymmetrically"}, {"frequency_cm-1": 797, "symmetry": "Ag", "relative_intensity": null, "raman_active": true, "kinetic_energy": "O 87%", "motion": "stretches Ge–O"}, {"frequency_cm-1": 815, "symmetry": "Au", "relative_intensity": 10, "raman_active": false, "kinetic_energy": "O 97%", "motion": "stretches Ge–O"}, {"frequency_cm-1": 827, "symmetry": "Ag", "relative_intensity": null, "raman_active": true, "kinetic_energy": "O 89%", "motion": "stretches Ge–O"}, {"frequency_cm-1": 847, "symmetry": "Au", "relative_intensity": 5, "raman_active": false, "kinetic_energy": "C 77%, O 23%", "motion": "bends CO₃ groups"}, {"frequency_cm-1": 855, "symmetry": "Ag", "relative_intensity": null, "raman_active": true, "kinetic_energy": "C 68%, O 30%", "motion": "bends CO₃ groups"}, {"frequency_cm-1": 1094, "symmetry": "Au", "relative_intensity": 1, "raman_active": false, "kinetic_energy": "O 99%", "motion": "stretches C–O symmetrically"}, {"frequency_cm-1": 1097, "symmetry": "Ag", "relative_intensity": null, "raman_active": true, "kinetic_energy": "O 99%", "motion": "stretches C–O symmetrically"}, {"frequency_cm-1": 1377, "symmetry": "Ag", "relative_intensity": null, "raman_active": true, "kinetic_energy": "C 74%, O 26%", "motion": "stretches C–O antisymmetrically"}, {"frequency_cm-1": 1427, "symmetry": "Au", "relative_intensity": 100, "raman_active": false, "kinetic_energy": "C 73%, O 27%", "motion": "stretches C–O antisymmetrically"}, {"frequency_cm-1": 1454, "symmetry": "Au", "relative_intensity": 92, "raman_active": false, "kinetic_energy": "C 73%, O 27%", "motion": "stretches C–O antisymmetrically"}, {"frequency_cm-1": 1466, "symmetry": "Ag", "relative_intensity": null, "raman_active": true, "kinetic_energy": "C 74%, O 26%", "motion": "stretches C–O antisymmetrically"}]}, "ground_state": {"method": "r²SCAN", "program": "dft", "energy_above_hull_meV_per_atom": 0, "magnetic_order": "none"}, "notes_on_the_results": {"notes": ["The second strongest line, at 1454 cm⁻¹, is 92% as strong as the strongest, so a small error could make them change places.", "The Born charges, as means over directions and each element's atoms, are 3.90 for Y, 3.30 for Ge, 2.52 for C and −1.94 for O. A line's dipole needn't follow from the mean Born charges, since their principal values run from 0.54 to 3.65 for C and from −3.10 to −0.76 for O."]}, "run_times": {"this_property": ["r²SCAN DFPT Γ-point phonons, permittivity and Born charges with their ground state (22 atoms, 48 k-points, further k-points of its own for the field's response): 49 s on 16 vCPUs (AMD EPYC)."]}}